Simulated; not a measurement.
{"formula": "Sc3Pd4In4", "space_group": "Immm", "property": "Bader charges", "method": {"name": "r²SCAN, with Bader's analysis of the density", "program": "our DFT code", "known_error": "In our tests on over 100 crystals, our DFT code's and VASP's mean charges of an element differed by 0.01 e in the median, and by about 0.3 e at most, in perchlorates, where our DFT code's match a calculation with all the electrons."}, "notes": ["Sites are numbered by element in the order of the structure's list, and are given only where an element's atoms differ by 0.05 e or more.", "A Bader charge is not an oxidation state: in a salt it's usually smaller, and in an alloy it also counts how the atoms share the space.", "Our own script averages the atoms' charges, and gives any maximum of the density on a bond between two like atoms of a non-metal or metalloid to those atoms.", "Electrons between the atoms, as in an electride, count as an atom's unless the density has a maximum there."], "caution": "The crystal's structure or ground state is in some doubt; see the notes after the results.", "structure": {"cell": {"a": 3.387, "b": 7.871, "c": 16.245}, "sites": [["Sc", "2a", 0, 0, 0], ["Sc", "4j", 0.5, 0, 0.3982], ["Pd", "4h", 0, 0.1946, 0.5], ["Pd", "4i", 0, 0, 0.2551], ["In", "8l", 0, 0.3082, 0.3397]], "relaxed_in": "r²SCAN", "starting_structure": "a guess, made by putting other elements into a known structure and scaling its cell"}, "values": {"mean_charges_e": {"Sc": 1.58, "Pd": -1.28, "In": 0.09}, "charges_of_unlike_sites_e": {"Pd1": -1.51, "Pd2": -1.05}, "mean_basin_volumes_Å3": {"Sc": 11.9, "Pd": 23.5, "In": 21.8}}, "ground_state": {"method": "r²SCAN", "program": "our DFT code", "energy_above_hull_meV_per_atom": 96, "magnetic_order": "none"}, "notes_on_the_results": {"notes": ["The remaining notes are on the crystal's structure and ground state.", "The crystal's relaxation moved far from the starting structure."]}, "run_times": {"this_property": ["Our DFT code, r²SCAN single point with Bader charges (11 atoms, 405 k-points): 43 s on 4 vCPUs (AMD EPYC)."]}}